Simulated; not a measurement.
{"material": "I-42d ZnGeP₂(110) on F-43m AlSb(110)", "family": "junctions of semiconductors and insulators", "design": {"substrate": "AlSb", "film": "ZnGeP2", "fit": 1}, "method": "One abrupt interface between two stoichiometric slabs in vacuum, at 0 K, with the film strained to the substrate. Indices are on the axes of each space group's standard setting. Each crystal was relaxed beforehand in r²SCAN+rVV10 in VASP. The learned potential PET-MAD ranked its faces and endings, and with D3 chose the arrangement, and but for magnetic metals and some other magnets set the film's thinning and inner displacements and each slab's far face, which DFT holds as they are. r²SCAN+rVV10 in our DFT code (PAW, 480 eV, dipole correction) relaxed up to 6 Å on each side of the interface, and the same atoms of each slab alone, for up to three pairs of endings. The values are those of the pair with the highest work of separation less the cost of its two cuts, which is the potential's less what the bare slabs gain in DFT. Band edges are those of the unstrained bulk crystals in HSE06, plus any spin–orbit shift from r²SCAN in VASP, lined up by the atoms' potentials in each slab's middle, and followed to the interface along any field there.", "check_against_measurements": {"summary": "The valence offsets were compared with published measurements on 103 pairs, whatever face was measured, and the conduction offsets on 40, many of them derived from measured gaps. They were 0.91 and 0.93 eV off (root mean square). Half of the valence offsets were within 0.38 eV, but 19 missed by over 1 eV, and the worst by 3.9 eV. Sorted afterwards, those with a face that is said to be made neutral by a partly filled plane, or with a warning of a field, did no better than predicting no change, and those with a gap of over 6 eV were about 1.2 eV off. The work and the dipole are unchecked. About a fifth of the library was added after this comparison: most of its magnets, ordered alloys and semimetals, every crystal of over 24 atoms, and those with Pr, Nd or a noble gas.", "properties": {"valence offset": {"bar": "missed, with a mean error in a change of 0.92 eV, against a bar of 0.35 and 1.76 for predicting no change", "least_change_taken_as_resolved": "0.95 eV"}, "conduction offset": {"bar": "missed, with a mean error in a change of 0.70 eV, against a bar of 0.35 and 1.42 for predicting no change", "least_change_taken_as_resolved": "0.95 eV"}}}, "known_limit": "Our DFT code often warns that a k-mesh, which is shifted off Γ, lacks the crystal's symmetry. For 107 bulk crystals with that warning, the HSE06 gaps were within 0.1 eV of VASP's. Its effect on the slabs is untested.", "warnings": ["Nothing tests how far the two crystals would react in time, or whether this interface could be grown. Other faces, endings or oxygen contents can give very different values."], "substrate": {"formula": "AlSb", "space_group": "F-43m", "lattice_lengths_A": [6.165, 6.165, 6.165], "face": "(110)", "cells_in_the_ending": 1, "outer_planes_before_relaxing": "AlSb, AlSb at 2.2 Å", "on_the_relaxed_bare_face": "each element's outermost atom lies at a depth of 0.0 Å for Sb and 0.8 Å for Al", "hse06_gap_eV": 1.55, "r2scan_rvv10_gap_without_spin_orbit_coupling_eV": 1.45, "spin_orbit_coupling_included": true, "bare_ionisation_energy_eV": 5.07, "bare_electron_affinity_eV": 3.51}, "film": {"formula": "ZnGeP2", "space_group": "I-42d", "lattice_lengths_A": [5.432, 5.432, 10.681], "face": "(110)", "cells_in_the_ending": 1, "outer_planes_before_relaxing": "ZnGeP₂, ZnGeP₂ at 1.9 Å", "on_the_relaxed_bare_face": "each element's outermost atom lies at a depth of 0.0 Å for P, 0.7 Å for Zn and 0.8 Å for Ge", "note": "The lattice lengths are the unstrained crystal's, and the bare levels the strained film's.", "hse06_gap_eV": 1.87, "r2scan_rvv10_gap_without_spin_orbit_coupling_eV": 1.39, "spin_orbit_coupling_included": true, "bare_ionisation_energy_eV": 5.67, "bare_electron_affinity_eV": 3.81}, "fit": "2 cells of ZnGeP₂(110) on 3 of AlSb(110), with [1-10] along [1-1-2], in 80.6 Å² and 162 atoms; the film is strained by +0.0% and −1.7% in the plane and +0.4% along its normal", "values": {"valence_offset_eV": -0.15, "conduction_offset_eV": 0.16, "work_of_separation_J_per_m2": 1.03, "shortest_distance_across_A": 2.41, "interface_dipole_eV": 0.45, "alignment": "straddling (type I), with the lower conduction edge in AlSb and the higher valence edge in AlSb"}, "standard_errors": {}, "definitions": {"valence_offset_eV": "The film's valence edge less the substrate's.", "conduction_offset_eV": "The film's conduction edge less the substrate's.", "work_of_separation_J_per_m2": "The energy to part the interface into two relaxed slabs, with the film still strained.", "shortest_distance_across_A": "The shortest distance between an atom of the substrate and one of the film.", "interface_dipole_eV": "How far joining raises the film's levels against the substrate's, from where a common vacuum level puts them."}, "search": ["the learned potential PET-MAD, with D3's dispersion, relaxed 32 placings, and has a work of separation of 1.07 J/m² for this one", "AlSb ends, before relaxing and in one cell of its face, in AlSb, AlSb at 2.2 Å", "ZnGeP₂ ends, before relaxing and in one cell of its face, in ZnGeP₂, ZnGeP₂ at 1.9 Å"], "other_endings": [], "bonding": "shortest distance across 2.41 Å (P–Al, the film's atom first); contacts within 1.17 times their covalent radii and 0.7 Å of both atoms' shortest: P–Al 2.5 per nm² at 2.41–2.51 Å, Ge–Al 2.5 per nm² at 2.46–2.66 Å, P–Sb 2.5 per nm² at 2.52–2.58 Å, Zn–Sb 1.2 per nm² at 2.59 Å", "structure": {"cell_A": [[4.359, 6.165, 0.0], [-8.719, 6.165, 0.0], [0.0, 0.0, 60.48]], "symbols": "Al Sb Al Sb Al Sb Al Sb Al Sb Al Sb Al Sb Al Sb Al Sb Al Sb Al Sb Al Sb Al Sb Al Sb Al Sb Al Sb Al Sb Al Sb Al Sb Al Sb Al Sb Al Sb Al Sb Al Sb Al Sb Al Sb Al Sb Al Sb Al Sb Al Sb Al Sb Al Sb Al Sb P Zn Ge P P Zn Ge P P Zn Ge P P Zn Ge P P Zn Ge P P Zn Ge P P Zn Ge P P Zn Ge P P Zn Ge P P Zn Ge P P Zn Ge P P Zn Ge P P Zn Ge P P Zn Ge P P Zn Ge P P Zn Ge P P Zn Ge P P Zn Ge P P Zn Ge P P Zn Ge P P Zn Ge P P Zn Ge P P Zn Ge P P Zn Ge P", "substrate_atoms": 66, "positions_from_the_learned_potential_A": [[-4.37, 6.65, 8.22], [-2.18, 7.9, 7.41], [-2.18, 9.22, 9.73], [-4.36, 10.77, 9.87], [-4.36, 6.19, 12.03], [-2.18, 7.74, 11.99], [-2.18, 9.25, 14.19], [-4.36, 10.79, 14.19], [-4.36, 6.17, 16.37], [-2.18, 7.71, 16.37], [-2.18, 9.25, 18.55], [-4.36, 10.79, 18.55], [-4.36, 6.17, 20.73], [-2.18, 7.71, 20.73], [-2.18, 9.25, 22.91], [-4.36, 10.79, 22.91], [-4.36, 6.15, 25.07], [-2.18, 7.66, 25.06], [-2.24, 9.31, 27.14], [-4.44, 10.75, 27.09], [-4.45, 6.1, 29.31], [-2.2, 7.51, 29.05], [-0.01, 0.49, 8.22], [-6.54, 7.9, 7.41], [-6.54, 9.22, 9.73], [0.0, 4.61, 9.87], [-0.0, 0.02, 12.03], [-6.54, 7.74, 11.99], [-6.54, 9.25, 14.19], [0.0, 4.62, 14.19], [0.0, 0.0, 16.37], [-6.54, 7.71, 16.37], [-6.54, 9.25, 18.55], [0.0, 4.62, 18.55], [-8.72, 6.17, 20.73], [-6.54, 7.71, 20.73], [2.18, 3.08, 22.91], [0.0, 4.62, 22.91], [-0.03, 0.04, 25.01], [-6.55, 7.67, 25.02], [-6.57, 9.2, 27.17], [0.08, 4.66, 27.42], [-0.04, 0.09, 29.09], [-6.52, 7.67, 29.27], [-0.01, 6.65, 8.22], [-2.18, 1.73, 7.41], [-2.18, 3.06, 9.73], [-4.36, 4.61, 9.87], [-0.0, 6.19, 12.03], [-2.18, 1.57, 11.99], [-2.18, 3.08, 14.19], [-4.36, 4.62, 14.19], [0.0, 6.17, 16.37], [-2.18, 1.54, 16.37], [-2.18, 3.08, 18.55], [-4.36, 4.62, 18.55], [0.0, 6.17, 20.73], [-2.18, 1.54, 20.73], [-2.18, 3.08, 22.91], [-4.36, 4.62, 22.91], [0.03, 6.15, 25.15], [-2.18, 1.59, 25.15], [-2.12, 3.17, 27.34], [-4.38, 4.55, 27.2], [0.05, 5.89, 29.86], [-2.29, 1.74, 29.63], [-3.67, 11.15, 53.07], [0.51, 5.82, 52.35], [-3.8, 9.07, 52.34], [0.71, 8.12, 52.83], [-0.28, 1.82, 50.82], [-4.56, 11.8, 50.92], [-6.83, 8.76, 50.82], [1.93, 4.91, 50.76], [0.8, 8.0, 48.89], [-3.53, 8.76, 48.85], [0.85, 5.69, 48.86], [-3.53, 11.1, 48.88], [1.93, 4.93, 46.96], [-6.79, 8.76, 46.94], [-4.6, 11.84, 46.94], [-0.27, 1.82, 46.93], [-3.54, 11.07, 45.03], [0.84, 5.68, 45.02], [-3.51, 8.76, 45.02], [0.84, 8.01, 45.0], [-0.25, 1.84, 43.1], [-4.61, 11.84, 43.09], [-6.78, 8.76, 43.09], [1.91, 4.9, 43.07], [0.82, 7.99, 41.18], [-3.52, 8.76, 41.16], [0.85, 5.68, 41.16], [-3.52, 11.09, 41.15], [1.93, 4.93, 39.25], [-6.79, 8.76, 39.23], [-4.6, 11.84, 39.23], [-0.27, 1.82, 39.22], [-3.54, 11.07, 37.32], [0.84, 5.68, 37.31], [-3.51, 8.76, 37.31], [0.84, 8.01, 37.29], [-0.19, 1.81, 35.44], [-4.51, 11.81, 35.32], [-6.73, 8.74, 35.36], [2.01, 4.89, 35.41], [0.86, 7.97, 33.61], [-1.37, 2.63, 33.65], [0.84, 5.65, 33.59], [-3.52, 11.11, 33.3], [1.66, 4.91, 31.56], [1.57, 2.58, 31.53], [3.92, 5.65, 31.44], [-0.65, 1.8, 31.64], [-1.49, 4.98, 53.07], [-6.03, 5.82, 52.35], [-1.62, 2.91, 52.34], [-5.83, 8.12, 52.83], [-2.46, 7.98, 50.82], [-2.38, 5.64, 50.92], [-0.29, 8.76, 50.82], [-4.61, 4.91, 50.76], [-5.74, 8.0, 48.89], [-1.36, 2.59, 48.85], [-5.69, 5.69, 48.86], [-1.35, 4.93, 48.88], [-4.61, 4.93, 46.96], [-0.25, 8.76, 46.94], [-2.42, 5.68, 46.94], [-2.45, 7.99, 46.93], [-1.36, 4.9, 45.03], [-5.7, 5.68, 45.02], [-1.33, 2.6, 45.02], [-5.7, 8.01, 45.0], [-2.43, 8.01, 43.1], [-2.43, 5.68, 43.09], [-0.25, 8.76, 43.09], [-4.63, 4.9, 43.07], [-5.72, 7.99, 41.18], [-1.34, 2.59, 41.16], [-5.69, 5.68, 41.16], [-1.34, 4.93, 41.15], [-4.61, 4.93, 39.25], [-0.25, 8.76, 39.23], [-2.42, 5.68, 39.23], [-2.45, 7.99, 39.22], [-1.36, 4.9, 37.32], [-5.7, 5.68, 37.31], [-1.33, 2.6, 37.31], [-5.7, 8.01, 37.29], [-2.51, 8.04, 35.35], [-2.52, 5.73, 35.47], [-0.32, 8.77, 35.4], [-4.7, 4.92, 35.3], [-5.77, 8.02, 33.33], [-3.56, 8.8, 33.3], [-5.65, 5.69, 33.27], [-1.32, 4.92, 33.68], [-4.21, 4.96, 31.42], [-0.06, 8.81, 31.66], [-1.92, 5.66, 31.61], [-2.21, 8.0, 31.53]], "relaxed_positions_A": [[-4.37, 6.65, 8.22], [-2.18, 7.9, 7.41], [-2.18, 9.22, 9.73], [-4.36, 10.77, 9.87], [-4.36, 6.19, 12.03], [-2.18, 7.74, 11.99], [-2.18, 9.25, 14.19], [-4.36, 10.79, 14.19], [-4.36, 6.17, 16.37], [-2.18, 7.71, 16.37], [-2.18, 9.25, 18.55], [-4.36, 10.79, 18.55], [-4.36, 6.17, 20.73], [-2.18, 7.71, 20.73], [-2.18, 9.25, 22.91], [-4.36, 10.79, 22.91], [-4.36, 6.15, 25.07], [-2.16, 7.66, 25.05], [-2.21, 9.29, 27.13], [-4.4, 10.74, 27.08], [-4.45, 6.08, 29.31], [-2.19, 7.51, 29.07], [-0.01, 0.49, 8.22], [-6.54, 7.9, 7.41], [-6.54, 9.22, 9.73], [0.0, 4.61, 9.87], [-0.0, 0.02, 12.03], [-6.54, 7.74, 11.99], [-6.54, 9.25, 14.19], [0.0, 4.62, 14.19], [0.0, 0.0, 16.37], [-6.54, 7.71, 16.37], [-6.54, 9.25, 18.55], [0.0, 4.62, 18.55], [-8.72, 6.17, 20.73], [-6.54, 7.71, 20.73], [2.18, 3.08, 22.91], [0.0, 4.62, 22.91], [-0.02, 0.04, 25.01], [-6.54, 7.68, 25.02], [-6.54, 9.2, 27.17], [0.11, 4.68, 27.42], [0.02, 0.02, 29.14], [-6.5, 7.68, 29.29], [-0.01, 6.65, 8.22], [-2.18, 1.73, 7.41], [-2.18, 3.06, 9.73], [-4.36, 4.61, 9.87], [-0.0, 6.19, 12.03], [-2.18, 1.57, 11.99], [-2.18, 3.08, 14.19], [-4.36, 4.62, 14.19], [0.0, 6.17, 16.37], [-2.18, 1.54, 16.37], [-2.18, 3.08, 18.55], [-4.36, 4.62, 18.55], [0.0, 6.17, 20.73], [-2.18, 1.54, 20.73], [-2.18, 3.08, 22.91], [-4.36, 4.62, 22.91], [0.04, 6.15, 25.15], [-2.16, 1.59, 25.14], [-2.08, 3.18, 27.33], [-4.36, 4.54, 27.18], [0.06, 5.87, 29.9], [-2.21, 1.65, 29.55], [-3.69, 11.15, 53.13], [0.49, 5.82, 52.4], [-3.82, 9.08, 52.4], [0.7, 8.12, 52.88], [-0.3, 1.82, 50.87], [-4.58, 11.81, 50.98], [-6.84, 8.77, 50.88], [1.91, 4.92, 50.82], [0.78, 8.01, 48.94], [-3.55, 8.76, 48.91], [0.83, 5.69, 48.92], [-3.54, 11.1, 48.94], [1.91, 4.93, 47.02], [-6.8, 8.76, 47.0], [-4.62, 11.85, 47.0], [-0.28, 1.83, 46.99], [-3.56, 11.07, 45.09], [0.82, 5.68, 45.07], [-3.53, 8.77, 45.07], [0.82, 8.01, 45.06], [-0.27, 1.85, 43.16], [-4.62, 11.85, 43.14], [-6.8, 8.76, 43.14], [1.89, 4.91, 43.13], [0.8, 7.99, 41.23], [-3.53, 8.76, 41.22], [0.83, 5.68, 41.22], [-3.54, 11.09, 41.2], [1.91, 4.93, 39.3], [-6.8, 8.76, 39.29], [-4.62, 11.85, 39.29], [-0.28, 1.83, 39.27], [-3.56, 11.07, 37.38], [0.82, 5.68, 37.36], [-3.53, 8.77, 37.36], [0.82, 8.01, 37.35], [-0.22, 1.81, 35.48], [-4.52, 11.81, 35.37], [-6.76, 8.74, 35.41], [1.99, 4.89, 35.45], [0.84, 7.97, 33.67], [-1.39, 2.64, 33.68], [0.81, 5.64, 33.63], [-3.55, 11.11, 33.34], [1.65, 4.91, 31.59], [1.55, 2.58, 31.56], [3.9, 5.68, 31.5], [-0.69, 1.85, 31.63], [-1.51, 4.99, 53.13], [-6.05, 5.82, 52.4], [-1.64, 2.91, 52.4], [-5.84, 8.12, 52.88], [-2.48, 7.99, 50.87], [-2.4, 5.64, 50.98], [-0.3, 8.77, 50.88], [-4.63, 4.92, 50.82], [-5.76, 8.01, 48.94], [-1.37, 2.6, 48.91], [-5.71, 5.69, 48.92], [-1.36, 4.94, 48.94], [-4.63, 4.93, 47.02], [-0.26, 8.76, 47.0], [-2.44, 5.68, 47.0], [-2.46, 7.99, 46.99], [-1.38, 4.91, 45.09], [-5.71, 5.68, 45.07], [-1.35, 2.6, 45.07], [-5.72, 8.01, 45.06], [-2.45, 8.01, 43.16], [-2.44, 5.68, 43.14], [-0.26, 8.76, 43.14], [-4.64, 4.91, 43.13], [-5.74, 7.99, 41.23], [-1.36, 2.6, 41.22], [-5.71, 5.68, 41.22], [-1.36, 4.93, 41.2], [-4.63, 4.93, 39.3], [-0.26, 8.76, 39.29], [-2.44, 5.68, 39.29], [-2.46, 7.99, 39.27], [-1.38, 4.91, 37.38], [-5.71, 5.68, 37.36], [-1.35, 2.6, 37.36], [-5.72, 8.01, 37.35], [-2.53, 8.05, 35.4], [-2.54, 5.74, 35.53], [-0.33, 8.78, 35.46], [-4.72, 4.93, 35.34], [-5.81, 8.02, 33.37], [-3.59, 8.79, 33.36], [-5.68, 5.69, 33.32], [-1.36, 4.94, 33.74], [-4.22, 4.99, 31.45], [-0.18, 8.88, 31.81], [-1.94, 5.66, 31.66], [-2.26, 7.99, 31.55]], "largest_force_eV_per_A": 0.017}, "run_times": ["structure search with the learned potential PET-MAD and D3 (162 atoms): 242 s on 16 vCPUs (Intel Xeon).", "r²SCAN+rVV10 potentials and edges of a bulk crystal in our DFT code, 2 runs (2 to 8 atoms): 5 to 8 s each on 16 vCPUs (AMD EPYC).", "HSE06 band edges of a bulk crystal in our DFT code, 2 runs (2 to 8 atoms): 15 to 21 s each on 16 vCPUs (AMD EPYC).", "r²SCAN+rVV10 relaxation of a slab in our DFT code, 3 runs (66 to 162 atoms): 35 to 695 s each on 16 vCPUs (AMD EPYC, Intel Xeon).", "r²SCAN+rVV10 single point of a slab in our DFT code, 3 runs (66 to 162 atoms): 49 to 291 s each on 16 vCPUs (AMD EPYC, Intel Xeon)."]}